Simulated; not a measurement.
{"series": "Wet etching by F⁻, with 3 further water molecules: SiF₃ bound to a metal through O", "what_changes": "the group that leaves", "about": "These values are gathered from the members' own records, and the series may have further members that aren't given here. A pair of members is compared in the methods that have both. The methods disagree on it if two put it in opposite orders, each by more than any stated margin, and it's otherwise too close to tell if one is within that margin. Signs are counted likewise. A percentage is null where the mean size is within the margin. Agreement between methods doesn't show that they're right.", "quantities": [{"quantity": "the free-energy barrier at 25 °C, in kJ/mol, as the largest rise from the separate reactants, their complex or an intermediate", "methods_and_checks": ["Each cluster is a free molecule, whose name gives the bond that breaks after a dash, or as atoms 1 and 2 of its SMILES, and one step's rate isn't a film's etch rate. The functionals' values are def2-TZVPD single points by PySCF 2.15.1, in SMD water unless another continuum is named, on B3LYP-D4's structures, which a learned potential proposed, and with B3LYP-D4's vibrations. Any CCSD(T) is Psi4 1.11's DLPNO, with MP2's correction to the basis limit and ωB97M-V's solvation. The separate reactants are the cluster alone, and the etchant with its waters, each at 1 mol/L but for water, which is pure. Every method's barrier is along the path whose top is the lowest found by ωB97M-V, though it may start from a minimum beside that path, and every method's highest free energy is on that same path, which needn't be the lowest by the other methods. These calculations missed their check against measurements. ωB97M-V's barriers are 13 kJ/mol (17%) off on average for molecules in water, and order 49 of 53 clearly different pairs rightly, but its differences are about as far off as the measured ones are large. Against films' etch rates it's 27 kJ/mol (30%) off for Si, Ge and their compounds, and 44 (54%) too low for metals' oxides. It orders only 24 of 35 clear pairs of films rightly, and wrongly makes nitride faster than silica in dilute HF, and Ge slower than Si in H₂O₂.", "A metal starts with at most four neighbours here, fewer than it has in many solids, and so may react far more easily than its film. Its levels include its uptake of water, which is taken to be fast, so they aren't like for like with a nonmetal's. It can take up only the case's own few waters, which it shares with any second metal, so it may still have too few."], "members": [{"member": "SiF₃–OAl(OH)₂(H₂O)", "note": "Associative.", "ωB97M-V": 30.5, "PBE0-D3(BJ)": 32.4, "r²SCAN-D4": 30.4, "LC-ωPBE-D3(BJ)": 34.2, "ωB97M-V in C-PCM": 31.6}, {"member": "SiF₃–OAl(OH)₃⁻", "note": "Associative. Its record lists a doubt.", "ωB97M-V": 48.3, "PBE0-D3(BJ)": 51.1, "r²SCAN-D4": 37.1, "LC-ωPBE-D3(BJ)": 49.7, "ωB97M-V in C-PCM": 50.4}, {"member": "SiF₃–OGa(OH)₂(H₂O)", "note": "Associative.", "ωB97M-V": 31.8, "PBE0-D3(BJ)": 28.9, "r²SCAN-D4": 29.6, "LC-ωPBE-D3(BJ)": 32.4, "ωB97M-V in C-PCM": 36.9}, {"member": "SiF₃–OTi(OH)₃", "note": "Associative.", "ωB97M-V": 41.9, "LC-ωPBE-D3(BJ)": 48.3, "ωB97M-V in C-PCM": 49.3}, {"member": "SiF₃–OZr(OH)₃", "note": "Associative.", "ωB97M-V": 38.7, "PBE0-D3(BJ)": 38.8, "r²SCAN-D4": 39.3, "LC-ωPBE-D3(BJ)": 44.3, "ωB97M-V in C-PCM": 41.9}, {"member": "SiF₃–OHf(OH)₃", "note": "Associative.", "ωB97M-V": 42.7, "PBE0-D3(BJ)": 40.4, "r²SCAN-D4": 38.3, "LC-ωPBE-D3(BJ)": 41.6, "ωB97M-V in C-PCM": 44.9}, {"member": "SiF₃–OSn(OH)₃", "note": "Associative.", "ωB97M-V": 30.4, "PBE0-D3(BJ)": 30.5, "r²SCAN-D4": 32.0, "LC-ωPBE-D3(BJ)": 35.6, "ωB97M-V in C-PCM": 32.4}]}, {"quantity": "the path's highest free energy above the separate reactants at 25 °C, in kJ/mol", "methods_and_checks": ["Each cluster is a free molecule, whose name gives the bond that breaks after a dash, or as atoms 1 and 2 of its SMILES, and one step's rate isn't a film's etch rate. The functionals' values are def2-TZVPD single points by PySCF 2.15.1, in SMD water unless another continuum is named, on B3LYP-D4's structures, which a learned potential proposed, and with B3LYP-D4's vibrations. Any CCSD(T) is Psi4 1.11's DLPNO, with MP2's correction to the basis limit and ωB97M-V's solvation. The separate reactants are the cluster alone, and the etchant with its waters, each at 1 mol/L but for water, which is pure. Every method's barrier is along the path whose top is the lowest found by ωB97M-V, though it may start from a minimum beside that path, and every method's highest free energy is on that same path, which needn't be the lowest by the other methods. These calculations missed their check against measurements. ωB97M-V's barriers are 13 kJ/mol (17%) off on average for molecules in water, and order 49 of 53 clearly different pairs rightly, but its differences are about as far off as the measured ones are large. Against films' etch rates it's 27 kJ/mol (30%) off for Si, Ge and their compounds, and 44 (54%) too low for metals' oxides. It orders only 24 of 35 clear pairs of films rightly, and wrongly makes nitride faster than silica in dilute HF, and Ge slower than Si in H₂O₂.", "A metal starts with at most four neighbours here, fewer than it has in many solids, and so may react far more easily than its film. Its levels include its uptake of water, which is taken to be fast, so they aren't like for like with a nonmetal's. It can take up only the case's own few waters, which it shares with any second metal, so it may still have too few."], "members": [{"member": "SiF₃–OAl(OH)₂(H₂O)", "ωB97M-V": 0.4, "PBE0-D3(BJ)": 3.7, "r²SCAN-D4": -7.2, "LC-ωPBE-D3(BJ)": 9.0, "ωB97M-V in C-PCM": -14.5}, {"member": "SiF₃–OAl(OH)₃⁻", "ωB97M-V": 48.3, "PBE0-D3(BJ)": 51.1, "r²SCAN-D4": 34.2, "LC-ωPBE-D3(BJ)": 49.7, "ωB97M-V in C-PCM": 44.9}, {"member": "SiF₃–OGa(OH)₂(H₂O)", "ωB97M-V": 4.9, "PBE0-D3(BJ)": 3.2, "r²SCAN-D4": -6.5, "LC-ωPBE-D3(BJ)": 11.3, "ωB97M-V in C-PCM": -11.3}, {"member": "SiF₃–OTi(OH)₃", "ωB97M-V": 19.2, "LC-ωPBE-D3(BJ)": 32.7, "ωB97M-V in C-PCM": 18.6}, {"member": "SiF₃–OZr(OH)₃", "ωB97M-V": -12.5, "PBE0-D3(BJ)": 7.9, "r²SCAN-D4": -15.3, "LC-ωPBE-D3(BJ)": -1.7, "ωB97M-V in C-PCM": -39.5}, {"member": "SiF₃–OHf(OH)₃", "ωB97M-V": -18.5, "PBE0-D3(BJ)": 1.7, "r²SCAN-D4": -20.5, "LC-ωPBE-D3(BJ)": -8.9, "ωB97M-V in C-PCM": -48.1}, {"member": "SiF₃–OSn(OH)₃", "ωB97M-V": -30.9, "PBE0-D3(BJ)": -18.7, "r²SCAN-D4": -44.6, "LC-ωPBE-D3(BJ)": -23.9, "ωB97M-V in C-PCM": -42.0}]}]}